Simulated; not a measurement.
{"series": "Thermal ALD from Ti(N(CH3)2)4 and Al(CH3)3 and then H2", "what_changes": "the film or its face", "about": "These values are gathered from the members' own records, and the series may have further members that aren't given here. A pair of members is compared in the methods that have both. The methods disagree on it if two put it in opposite orders, each by more than any stated margin, and it's otherwise too close to tell if one is within that margin. Signs are counted likewise. A percentage is null where the mean size is within the margin. Agreement between methods doesn't show that they're right.", "quantities": [{"quantity": "the lowest temperature at which one dose of the precursor by itself leaves a C atom a nm² in broken ligands, in K", "methods_and_checks": ["Our own mean-field simulations of thermal ALD on one face of the film, every 25 °C from 50 to 650 °C, with rate constants from plane-wave DFT: rev-vdW-DF2's structures and vibrations, and each functional's single points. Doses are 10 Pa of the precursor for 2 s and 100 Pa of each co-reactant for 10 s. optB88-vdW is close kin to rev-vdW-DF2, and RPBE has no dispersion, which can give a molecule a false barrier to landing. The model has only the film's own surface and buries free carbon only where a quantity says so, so it can miss the decomposition that ends a real window. It assumes that by-products never return, so that an uphill cycle can run, that a dose of Si or B limits itself, and that just one layer of a compound film can react in a cycle, and mixes freely. It also assumes that H and a co-reactant's own species don't crowd the precursor's, though in DFT's layers they do. Many windows rest on that, so a note gives rev-vdW-DF2's value with shared crowding where it differs. Each cycle has its own list of steps, whose choice can change a carbon-bearing precursor's growth hundreds of times, and decide whether there is any. A full layer can jam, since a step's products need their whole size in it, which can give a false lack of growth. Growth can be very sensitive to those sizes: making one residue 7% smaller cut one cycle's a hundredfold, and giving fragments that differ only in H their own sizes, in place of one, moved some onsets by over 200 K, in several functionals alike. Growth counts as the film's where it's near its composition, the precursor doesn't go on depositing with its residues, and no one foreign solid stays favoured, with over one atom a nm² of its foreign elements on the face, through all the doses (in unlimited growth, the precursor's) of the last cycle, or of most of the last ones where they swing. One usually is after some dose, so a real film may be impure. Growth doesn't count as self-limited where a longer dose of the precursor, or of a co-reactant with Al or Zn, was found to raise the deposit steeply, to several layers. All four functionals put every checked deposition from a halide, a carbonyl or RuO4 too far uphill, by about half of its enthalpy's mean size, so a lack of growth, or etching, may be false even where they agree. This model missed our pass mark against published processes (70% of each outcome right, and temperatures within 50 K, better than guessing their median and 75% in order). So did an earlier version, whose cases guided its changes. It ran at its own doses, on flat faces, and is fitted to no case, but wasn't built blind to any. Growth counted, self-limited or not, at any temperature that the paper tried, unless one foreign solid stayed favoured. The figures are rev-vdW-DF2's. Its new cases are too few for a pass. Of 6 processes that grew the metal, it grew it in 3, but all of those are just old cases with one more dose. In 6 that grew an oxide or a nitride, it grew no metal, but nothing else either. For 7 precursors, its temperatures of decomposition were a mean 219 K from the published ones (42% of the absolute temperature; +162 K with its sign), or 120 K (23%; +40 K) if their carbon can become graphite, against 85 K for guessing their median. Many of the published ones are only upper bounds, and one is disputed. On the old cases, which are no test of the changes, it grew the metal in 19 of the 24 that did (RPBE in 4, and rev-vdW-DF2 in 2 if every adsorbate crowds every other), and wrongly in 3 of the 11 that didn't. It was off by 78 K (16%; +58 K) in 18 lowest reported temperatures of growth, against 47 K for guessing, and by 267 K (50%; +255 K) in 8 of decomposition, or 126 K (24%; +37 K) with graphite, against 86 K. Temperatures outside 50 to 650 °C count as those ends, and without graphite 9 of the 15 precursors didn't decompose below 650 °C. Most of the processes that grew the metal burn the ligands of Ru, Rh or Ir, and none confirms the model's growth from a chloride, or of a silicide or an aluminide. The model also missed our pass mark on published processes for Co, Cu, Ni, Pt, W and four nitrides, with no silicide or aluminide among them. They were listed beforehand, but the model was then changed after runs on closely related cycles, and a few weren't calculated. In rev-vdW-DF2 it grew the metal in 13 of 15 that did (7 if every adsorbate crowds every other, and 4 in RPBE), though two of those were only a Cu precursor's own decomposition. The count stayed at 13 until more of nitrogen's steps were added, which made it 14, but that came after these results had been seen, so the gain is no test. It grew the metal in just 2 of 12 more that had been set aside as poorer tests. It grew a conducting nitride in 2 of 10 that did, and only from 450 °C. Of 28 that gave an oxide, another nitride or nothing, it wrongly grew the conductor in 11 (4 with that crowding), and nothing in 14. With O₂ or O₃ as the only co-reactant, all 12 processes of Co, Cu, Ni and W really gave oxides, but it gave the metal in 7. It was off by a mean 122 K (23% of the absolute temperature; +89 K with its sign) in 11 lowest reported temperatures of growth, most of all on the nitrides, against 79 K for guessing their median. In 11 temperatures of decomposition, many only bounds and none on Cu or Ni, it was off by 264 K (51%; +264 K), or 135 K (26%; +84 K) with graphite, against 66 K. Those figures count as 650 °C the 2 that didn't grow below that, and the 7 that didn't decompose (1 with graphite)."], "members": [{"member": "Al₃Ti(110)", "note": "None up to 923 K in RPBE. The precursor's carbon has no sink in the model's main runs, so any that stays shuts the face, and limits the growth by assumption. A lack of deposition by the precursor alone, or a window's upper end, is therefore no sign that it's stable. In the other limit, if its carbon can also become graphite with no barrier, which may be too easy, the precursor alone first goes on depositing at 625 °C in rev-vdW-DF2. Only bare C atoms and chains become graphite, so any other fragments can jam the face, and delay that by over 100 K. Near or below the simulated amounts of C* and N*, DFT's layers rebuild the face or react, so their saturation is unsure, and a real face may go on reacting.", "rev-vdW-DF2": 373.0, "r²SCAN+rVV10": 398.0, "optB88-vdW": 373.0}, {"member": "γ-TiAl(110)", "note": "None up to 923 K in RPBE. The precursor's carbon has no sink in the model's main runs, so any that stays shuts the face, and limits the growth by assumption. A lack of deposition by the precursor alone, or a window's upper end, is therefore no sign that it's stable. In the other limit, if its carbon can also become graphite with no barrier, which may be too easy, the precursor alone still stops up to 650 °C in rev-vdW-DF2. Other residues, or fragments that don't reach bare C, can still shut the face, so that is no sign of stability either. Near or below the simulated amounts of C*, DFT's layers rebuild the face or react, so their saturation is unsure, and a real face may go on reacting.", "rev-vdW-DF2": 373.0, "r²SCAN+rVV10": 398.0, "optB88-vdW": 373.0}], "agreement": {"margin": 25.0, "all methods": {"on_each_member's_sign": {"agree": 2, "disagree": 0}, "on_each_pair's_order": {"agree": 0, "disagree": 0, "too_close_to_tell": 1}}, "r²SCAN+rVV10 against rev-vdW-DF2": {"on_each_member's_sign": {"agree": 2, "disagree": 0}, "on_each_pair's_order": {"agree": 0, "disagree": 0, "too_close_to_tell": 1}, "mean_difference": 25.0, "mean_absolute_difference_as_percent_of_the_mean_size": 6.7, "mean_absolute_difference_in_changes_between_members_as_percent_of_their_mean_size": null}, "optB88-vdW against rev-vdW-DF2": {"on_each_member's_sign": {"agree": 2, "disagree": 0}, "on_each_pair's_order": {"agree": 0, "disagree": 0, "too_close_to_tell": 1}, "mean_difference": 0.0, "mean_absolute_difference_as_percent_of_the_mean_size": 0.0, "mean_absolute_difference_in_changes_between_members_as_percent_of_their_mean_size": null}}}, {"quantity": "the width of the film's window of self-limited growth up to 400 °C, in K (25 for each temperature in it)", "methods_and_checks": ["Our own mean-field simulations of thermal ALD on one face of the film, every 25 °C from 50 to 650 °C, with rate constants from plane-wave DFT: rev-vdW-DF2's structures and vibrations, and each functional's single points. Doses are 10 Pa of the precursor for 2 s and 100 Pa of each co-reactant for 10 s. optB88-vdW is close kin to rev-vdW-DF2, and RPBE has no dispersion, which can give a molecule a false barrier to landing. The model has only the film's own surface and buries free carbon only where a quantity says so, so it can miss the decomposition that ends a real window. It assumes that by-products never return, so that an uphill cycle can run, that a dose of Si or B limits itself, and that just one layer of a compound film can react in a cycle, and mixes freely. It also assumes that H and a co-reactant's own species don't crowd the precursor's, though in DFT's layers they do. Many windows rest on that, so a note gives rev-vdW-DF2's value with shared crowding where it differs. Each cycle has its own list of steps, whose choice can change a carbon-bearing precursor's growth hundreds of times, and decide whether there is any. A full layer can jam, since a step's products need their whole size in it, which can give a false lack of growth. Growth can be very sensitive to those sizes: making one residue 7% smaller cut one cycle's a hundredfold, and giving fragments that differ only in H their own sizes, in place of one, moved some onsets by over 200 K, in several functionals alike. Growth counts as the film's where it's near its composition, the precursor doesn't go on depositing with its residues, and no one foreign solid stays favoured, with over one atom a nm² of its foreign elements on the face, through all the doses (in unlimited growth, the precursor's) of the last cycle, or of most of the last ones where they swing. One usually is after some dose, so a real film may be impure. Growth doesn't count as self-limited where a longer dose of the precursor, or of a co-reactant with Al or Zn, was found to raise the deposit steeply, to several layers. All four functionals put every checked deposition from a halide, a carbonyl or RuO4 too far uphill, by about half of its enthalpy's mean size, so a lack of growth, or etching, may be false even where they agree. This model missed our pass mark against published processes (70% of each outcome right, and temperatures within 50 K, better than guessing their median and 75% in order). So did an earlier version, whose cases guided its changes. It ran at its own doses, on flat faces, and is fitted to no case, but wasn't built blind to any. Growth counted, self-limited or not, at any temperature that the paper tried, unless one foreign solid stayed favoured. The figures are rev-vdW-DF2's. Its new cases are too few for a pass. Of 6 processes that grew the metal, it grew it in 3, but all of those are just old cases with one more dose. In 6 that grew an oxide or a nitride, it grew no metal, but nothing else either. For 7 precursors, its temperatures of decomposition were a mean 219 K from the published ones (42% of the absolute temperature; +162 K with its sign), or 120 K (23%; +40 K) if their carbon can become graphite, against 85 K for guessing their median. Many of the published ones are only upper bounds, and one is disputed. On the old cases, which are no test of the changes, it grew the metal in 19 of the 24 that did (RPBE in 4, and rev-vdW-DF2 in 2 if every adsorbate crowds every other), and wrongly in 3 of the 11 that didn't. It was off by 78 K (16%; +58 K) in 18 lowest reported temperatures of growth, against 47 K for guessing, and by 267 K (50%; +255 K) in 8 of decomposition, or 126 K (24%; +37 K) with graphite, against 86 K. Temperatures outside 50 to 650 °C count as those ends, and without graphite 9 of the 15 precursors didn't decompose below 650 °C. Most of the processes that grew the metal burn the ligands of Ru, Rh or Ir, and none confirms the model's growth from a chloride, or of a silicide or an aluminide. The model also missed our pass mark on published processes for Co, Cu, Ni, Pt, W and four nitrides, with no silicide or aluminide among them. They were listed beforehand, but the model was then changed after runs on closely related cycles, and a few weren't calculated. In rev-vdW-DF2 it grew the metal in 13 of 15 that did (7 if every adsorbate crowds every other, and 4 in RPBE), though two of those were only a Cu precursor's own decomposition. The count stayed at 13 until more of nitrogen's steps were added, which made it 14, but that came after these results had been seen, so the gain is no test. It grew the metal in just 2 of 12 more that had been set aside as poorer tests. It grew a conducting nitride in 2 of 10 that did, and only from 450 °C. Of 28 that gave an oxide, another nitride or nothing, it wrongly grew the conductor in 11 (4 with that crowding), and nothing in 14. With O₂ or O₃ as the only co-reactant, all 12 processes of Co, Cu, Ni and W really gave oxides, but it gave the metal in 7. It was off by a mean 122 K (23% of the absolute temperature; +89 K with its sign) in 11 lowest reported temperatures of growth, most of all on the nitrides, against 79 K for guessing their median. In 11 temperatures of decomposition, many only bounds and none on Cu or Ni, it was off by 264 K (51%; +264 K), or 135 K (26%; +84 K) with graphite, against 66 K. Those figures count as 650 °C the 2 that didn't grow below that, and the 7 that didn't decompose (1 with graphite)."], "members": [{"member": "Al₃Ti(110)", "note": "The precursor's carbon has no sink in the model's main runs, so any that stays shuts the face, and limits the growth by assumption. A lack of deposition by the precursor alone, or a window's upper end, is therefore no sign that it's stable. In the other limit, if its carbon can also become graphite with no barrier, which may be too easy, the precursor alone first goes on depositing at 625 °C in rev-vdW-DF2. Only bare C atoms and chains become graphite, so any other fragments can jam the face, and delay that by over 100 K. Near or below the simulated amounts of C* and N*, DFT's layers rebuild the face or react, so their saturation is unsure, and a real face may go on reacting.", "rev-vdW-DF2": 0.0, "r²SCAN+rVV10": 0.0, "optB88-vdW": 0.0, "RPBE": 0.0}, {"member": "γ-TiAl(110)", "note": "The precursor's carbon has no sink in the model's main runs, so any that stays shuts the face, and limits the growth by assumption. A lack of deposition by the precursor alone, or a window's upper end, is therefore no sign that it's stable. In the other limit, if its carbon can also become graphite with no barrier, which may be too easy, the precursor alone still stops up to 650 °C in rev-vdW-DF2. Other residues, or fragments that don't reach bare C, can still shut the face, so that is no sign of stability either. Near or below the simulated amounts of C*, DFT's layers rebuild the face or react, so their saturation is unsure, and a real face may go on reacting.", "rev-vdW-DF2": 0.0, "r²SCAN+rVV10": 0.0, "optB88-vdW": 0.0, "RPBE": 0.0}], "agreement": {"margin": 25.0, "all methods but RPBE": {"on_each_member's_sign": {"agree": 0, "disagree": 0, "too_close_to_tell": 2}, "on_each_pair's_order": {"agree": 0, "disagree": 0, "too_close_to_tell": 1}}, "all methods": {"on_each_member's_sign": {"agree": 0, "disagree": 0, "too_close_to_tell": 2}, "on_each_pair's_order": {"agree": 0, "disagree": 0, "too_close_to_tell": 1}}, "r²SCAN+rVV10 against rev-vdW-DF2": {"on_each_member's_sign": {"agree": 0, "disagree": 0, "too_close_to_tell": 2}, "on_each_pair's_order": {"agree": 0, "disagree": 0, "too_close_to_tell": 1}, "mean_difference": 0.0, "mean_absolute_difference_as_percent_of_the_mean_size": null, "mean_absolute_difference_in_changes_between_members_as_percent_of_their_mean_size": null}, "optB88-vdW against rev-vdW-DF2": {"on_each_member's_sign": {"agree": 0, "disagree": 0, "too_close_to_tell": 2}, "on_each_pair's_order": {"agree": 0, "disagree": 0, "too_close_to_tell": 1}, "mean_difference": 0.0, "mean_absolute_difference_as_percent_of_the_mean_size": null, "mean_absolute_difference_in_changes_between_members_as_percent_of_their_mean_size": null}, "RPBE against rev-vdW-DF2": {"on_each_member's_sign": {"agree": 0, "disagree": 0, "too_close_to_tell": 2}, "on_each_pair's_order": {"agree": 0, "disagree": 0, "too_close_to_tell": 1}, "mean_difference": 0.0, "mean_absolute_difference_as_percent_of_the_mean_size": null, "mean_absolute_difference_in_changes_between_members_as_percent_of_their_mean_size": null}}}]}